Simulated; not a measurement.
{"material": "Fm-3m La(110) on I4/mmm La₂O₂Te(103)", "family": "metals on semiconductors and insulators", "design": {"substrate": "La2O2Te", "film": "La Fm-3m", "fit": 1}, "method": "One abrupt interface between two stoichiometric slabs in vacuum, at 0 K, with the film strained to the substrate. Indices are on the axes of each space group's standard setting. Each crystal was relaxed beforehand in r²SCAN+rVV10 in VASP. The learned potential PET-MAD ranked its faces and endings, and with D3 chose the arrangement, and but for magnetic metals and some other magnets set the film's thinning and inner displacements and each slab's far face, which DFT holds as they are. r²SCAN+rVV10 in our DFT code (PAW, 480 eV, dipole correction) relaxed up to 6 Å on each side of the interface, and the same atoms of each slab alone, for up to three pairs of endings. The values are those of the pair with the highest work of separation less the cost of its two cuts, which is the potential's less what the bare slabs gain in DFT. Band edges are those of the unstrained bulk crystals in HSE06, plus any spin–orbit shift from r²SCAN in VASP, lined up by the atoms' potentials in each slab's middle, and followed to the interface along any field there.", "check_against_measurements": {"summary": "The barriers were compared with published measurements on 249 pairs, whatever face was measured and with a pair's two barriers related by its measured gap, and were 0.45 eV off for electrons and 0.53 for holes (root mean square), with the largest misses on wide gaps. Their differences between two substrates under one metal beat predicting none, though for electrons only narrowly without the gaps of over 5 eV, but those between two metals on one substrate didn't: they were 0.44 eV off against 0.38, though 70% of those measured at 0.2 eV or more had the right sign. The works were compared with those of 62 pairs, mostly from liquid drops on ceramics or glass and then raised by 28% (the median by which the solid metals' calculated surface energies exceed their liquids' measured surface tensions), and were 0.76 J/m² too high on average, most of all on nitrides, SiC and diamond, and their differences were worse than predicting none (1.04 against 0.54 J/m²). The dipole is unchecked. Where two metals' barriers were calculated to differ by 0.65 eV or more, the measured difference was typically a third of that, so a ranking of metals is the calculation's, and may not hold in real contacts. The 25 electron barriers that were calculated at 0.6 eV or less, with 1.5 eV or more for holes, were 0.5 eV too low on average. About a fifth of the library was added after this comparison: most of its magnets, ordered alloys and semimetals, every crystal of over 24 atoms, and those with Pr, Nd or a noble gas. Eleven electron barriers with those metals, seven of them Cr's, were then 0.77 eV off, or 0.43 without Cr on BN, which was 2.2 eV too low. Three more were stopped unfinished.", "properties": {"electron barrier": {"bar": "missed, with an error in a change of substrate of 0.63 eV, against a bar of 0.40 and 1.31 for predicting no change", "least_change_taken_as_resolved": "0.65 eV"}, "hole barrier": {"bar": "missed, with an error in a change of substrate of 0.80 eV, against a bar of 0.40 and 1.71 for predicting no change", "least_change_taken_as_resolved": "0.8 eV"}}, "failed": {"a barrier's change between two metals on one substrate": "an error of 0.44 eV, against a bar of 0.40 and 0.38 for predicting no change", "work of separation": "an error in a change of 1.04 J/m², against a bar of 0.45 and 0.54 for predicting no change"}}, "known_limit": "Against measurements of liquid metals on crystals with a gap, this method's works of separation did worse than predicting no change. They are those of ideal, clean faces, and can be many times the measured ones, above all on diamond, SiC and nitrides. Our DFT code often warns that a k-mesh, which is shifted off Γ, lacks the crystal's symmetry. For 107 bulk crystals with that warning, the HSE06 gaps were within 0.1 eV of VASP's. Its effect on the slabs is untested.", "warnings": ["Nothing tests how far the two crystals would react in time, or whether this interface could be grown. Other faces, endings or oxygen contents can give very different values."], "caution": "Some of these results are doubtful; see the notes after them.", "substrate": {"formula": "La2O2Te", "space_group": "I4/mmm", "lattice_lengths_A": [4.113, 4.113, 13.07], "face": "(103)", "cells_in_the_ending": 1, "outer_planes_before_relaxing": "O, La₂Te at 0.7 Å, O at 1.5 Å, O at 3.0 Å", "on_the_relaxed_bare_face": "each element's outermost atom lies at a depth of 0.0 Å for O, 0.7 Å for Te and 0.7 Å for La", "hse06_gap_eV": 2.62, "r2scan_rvv10_gap_without_spin_orbit_coupling_eV": 2.46, "spin_orbit_coupling_included": true, "bare_ionisation_energy_eV": 4.29, "bare_electron_affinity_eV": 1.67}, "film": {"formula": "La", "space_group": "Fm-3m", "lattice_lengths_A": [5.255, 5.255, 5.255], "face": "(110)", "cells_in_the_ending": 1, "outer_planes_before_relaxing": "La, La at 1.9 Å", "note": "The lattice lengths are the unstrained crystal's, and the bare levels the strained film's.", "bare_work_function_eV": 2.88}, "fit": "6 cells of La(110) on 3 of La₂O₂Te(103), with [1-10] along [3-3-1], in 110.9 Å² and 147 atoms; the film is strained by −1.2% and −4.1% in the plane and +4.0% along its normal", "values": {"electron_barrier_eV": 0.61, "hole_barrier_eV": 2.0, "work_of_separation_J_per_m2": 1.18, "shortest_distance_across_A": 2.36, "interface_dipole_eV": 0.59}, "standard_errors": {}, "definitions": {"electron_barrier_eV": "The substrate's conduction edge less the Fermi level.", "hole_barrier_eV": "The Fermi level less the substrate's valence edge.", "work_of_separation_J_per_m2": "The energy to part the interface into two relaxed slabs, with the film still strained.", "shortest_distance_across_A": "The shortest distance between an atom of the substrate and one of the film.", "interface_dipole_eV": "How far joining raises the film's levels against the substrate's, from where a common vacuum level puts them."}, "search": ["the learned potential PET-MAD, with D3's dispersion, relaxed 32 placings, and has a work of separation of 1.30 J/m² for this one", "La₂O₂Te ends, before relaxing and in one cell of its face, in O, La₂Te at 0.7 Å, O at 1.5 Å, O at 3.0 Å"], "other_endings": [], "bonding": "shortest distance across 2.36 Å (La–O, the film's atom first); contacts within 1.17 times their covalent radii and 0.7 Å of both atoms' shortest: La–O 2.7 per nm² at 2.36–2.43 Å, La–Te 6.3 per nm² at 3.36–3.70 Å, La–La 7.2 per nm² at 3.77–4.52 Å", "structure": {"cell_A": [[-6.17, -8.987, 0.0], [6.17, -8.987, 0.0], [0.0, 0.0, 46.08]], "symbols": "O La Te La O O La Te La O O La Te La O O La Te La O O La Te La O O La Te La O O La Te La O O La Te La O O La Te La O O La Te La O O La Te La O O La Te La O O La Te La O O La Te La O O La Te La O O La Te La O O La Te La O O La Te La O O La Te La O O La Te La O O La Te La O La La La La La La La La La La La La La La La La La La La La La La La La La La La La La La La La La La La La La La La La La La", "substrate_atoms": 105, "positions_from_the_learned_potential_A": [[0.0, -4.94, 6.84], [-0.0, -7.22, 7.51], [-0.01, -1.06, 7.51], [-2.06, -4.08, 7.54], [-2.06, -6.32, 8.25], [0.0, -7.66, 9.77], [4.11, -9.98, 10.37], [0.0, -3.89, 10.45], [-2.06, -6.81, 10.61], [-0.0, -0.09, 11.23], [4.11, -10.47, 12.71], [-2.06, -3.76, 13.38], [0.0, -6.68, 13.46], [0.0, -0.61, 13.53], [0.0, -2.89, 14.21], [-2.06, -4.3, 15.7], [-2.06, -6.59, 16.38], [4.11, -9.5, 16.45], [0.0, -3.44, 16.52], [0.0, -5.72, 17.2], [-2.06, -7.13, 18.69], [-0.0, -0.42, 19.37], [-2.06, -3.34, 19.44], [0.0, -6.26, 19.51], [-0.0, -8.54, 20.19], [0.0, -0.91, 21.7], [0.0, -3.2, 22.24], [-2.06, -6.17, 22.51], [4.11, -9.02, 22.47], [4.12, -11.3, 23.12], [-0.0, -3.74, 24.59], [-0.03, -5.98, 25.24], [-2.1, -9.05, 25.7], [4.15, -11.81, 25.38], [-2.02, -5.13, 26.17], [-2.06, -13.93, 6.84], [4.11, -7.22, 7.51], [-2.06, -10.05, 7.51], [2.05, -4.08, 7.54], [2.06, -6.32, 8.25], [4.11, -7.66, 9.77], [-4.12, -9.98, 10.37], [-2.06, -12.88, 10.45], [2.06, -6.81, 10.61], [-2.06, -9.07, 11.23], [-4.11, -10.47, 12.71], [2.06, -3.76, 13.38], [4.11, -6.68, 13.46], [-2.06, -9.6, 13.53], [-2.06, -11.88, 14.21], [2.06, -4.3, 15.7], [2.06, -6.59, 16.38], [-4.11, -9.5, 16.45], [-2.06, -12.42, 16.52], [-2.06, -14.7, 17.2], [2.06, -7.13, 18.69], [-2.06, -9.41, 19.37], [2.06, -3.34, 19.44], [4.11, -6.26, 19.51], [4.11, -8.54, 20.19], [-2.05, -9.9, 21.7], [-2.06, -12.19, 22.26], [2.06, -6.17, 22.5], [-4.11, -9.02, 22.48], [-4.12, -11.3, 23.12], [-2.07, -12.71, 24.62], [-2.07, -14.95, 25.26], [2.06, -9.05, 25.65], [-4.14, -11.83, 25.37], [2.04, -5.18, 26.08], [2.06, -13.93, 6.84], [-4.12, -7.22, 7.51], [2.05, -10.05, 7.51], [-0.01, -13.07, 7.54], [-0.0, -15.3, 8.25], [-4.11, -7.66, 9.77], [-0.0, -9.98, 10.37], [2.06, -12.88, 10.45], [-0.0, -15.8, 10.61], [2.06, -9.07, 11.23], [0.0, -10.47, 12.71], [-0.0, -12.75, 13.38], [-4.11, -6.68, 13.46], [2.06, -9.6, 13.53], [2.06, -11.88, 14.21], [0.0, -13.29, 15.7], [-0.0, -15.57, 16.38], [-0.0, -9.5, 16.45], [2.06, -12.42, 16.52], [2.06, -14.7, 17.2], [-0.0, -16.12, 18.69], [2.06, -9.41, 19.37], [0.0, -12.33, 19.44], [-4.11, -6.26, 19.51], [-4.11, -8.54, 20.19], [2.06, -9.9, 21.7], [2.07, -12.19, 22.27], [0.0, -15.16, 22.53], [0.0, -9.03, 22.47], [0.0, -11.31, 23.12], [2.08, -12.7, 24.63], [2.09, -14.93, 25.31], [-6.11, -9.0, 25.8], [-0.0, -11.82, 25.37], [-0.0, -14.13, 26.09], [1.52, -4.52, 39.24], [0.49, -1.55, 37.55], [1.53, -4.51, 35.6], [0.5, -1.51, 33.71], [0.94, -4.65, 31.64], [0.27, -1.97, 29.2], [1.81, -5.3, 28.4], [-2.6, -10.52, 39.24], [-3.62, -7.54, 37.55], [-2.58, -10.5, 35.6], [-3.61, -7.5, 33.71], [-3.14, -10.52, 31.73], [-3.99, -8.31, 28.54], [-2.43, -11.17, 28.76], [-0.54, -16.51, 39.24], [-1.57, -13.53, 37.55], [-0.52, -16.5, 35.6], [-1.55, -13.49, 33.71], [-0.25, -16.9, 31.61], [-2.0, -14.43, 30.85], [4.13, -8.47, 28.3], [-0.54, -7.52, 39.24], [-1.57, -4.54, 37.55], [-0.52, -7.51, 35.6], [-1.55, -4.5, 33.71], [-1.15, -7.62, 31.49], [-1.93, -5.15, 28.52], [-0.04, -8.51, 28.25], [1.52, -13.51, 39.24], [0.49, -10.53, 37.55], [1.53, -13.5, 35.6], [0.5, -10.49, 33.71], [1.76, -13.97, 31.57], [0.05, -11.37, 30.8], [0.07, -14.25, 28.42], [3.57, -10.52, 39.24], [2.54, -7.54, 37.55], [3.59, -10.5, 35.6], [2.56, -7.5, 33.71], [3.84, -10.99, 31.75], [2.12, -8.42, 30.81], [2.29, -11.13, 28.64]], "relaxed_positions_A": [[0.0, -4.94, 6.84], [-0.0, -7.22, 7.51], [-0.01, -1.06, 7.51], [-2.06, -4.08, 7.54], [-2.06, -6.32, 8.25], [0.0, -7.66, 9.77], [4.11, -9.98, 10.37], [0.0, -3.89, 10.45], [-2.06, -6.81, 10.61], [-0.0, -0.09, 11.23], [4.11, -10.47, 12.71], [-2.06, -3.76, 13.38], [0.0, -6.68, 13.46], [0.0, -0.61, 13.53], [0.0, -2.89, 14.21], [-2.06, -4.3, 15.7], [-2.06, -6.59, 16.38], [4.11, -9.5, 16.45], [0.0, -3.44, 16.52], [0.0, -5.72, 17.2], [-2.06, -7.13, 18.69], [0.0, -0.42, 19.37], [-2.06, -3.34, 19.44], [0.0, -6.26, 19.51], [0.0, -8.54, 20.19], [0.0, -0.94, 21.68], [-0.0, -3.24, 22.31], [-2.06, -6.2, 22.43], [4.11, -9.08, 22.52], [4.12, -11.36, 23.13], [-0.01, -3.81, 24.61], [-0.01, -6.08, 25.25], [-2.09, -9.09, 25.73], [4.13, -11.96, 25.47], [-2.03, -5.31, 26.09], [-2.06, -13.93, 6.84], [4.11, -7.22, 7.51], [-2.06, -10.05, 7.51], [2.05, -4.08, 7.54], [2.06, -6.32, 8.25], [4.11, -7.66, 9.77], [-4.12, -9.98, 10.37], [-2.06, -12.88, 10.45], [2.06, -6.81, 10.61], [-2.06, -9.07, 11.23], [-4.11, -10.47, 12.71], [2.06, -3.76, 13.38], [4.11, -6.68, 13.46], [-2.06, -9.6, 13.53], [-2.06, -11.88, 14.21], [2.06, -4.3, 15.7], [2.06, -6.59, 16.38], [-4.11, -9.5, 16.45], [-2.06, -12.42, 16.52], [-2.06, -14.7, 17.2], [2.06, -7.13, 18.69], [-2.06, -9.41, 19.37], [2.06, -3.34, 19.44], [4.11, -6.26, 19.51], [4.11, -8.54, 20.19], [-2.06, -9.93, 21.7], [-2.06, -12.23, 22.35], [2.06, -6.18, 22.43], [-4.12, -9.07, 22.51], [-4.12, -11.35, 23.13], [-2.06, -12.76, 24.66], [-2.08, -15.01, 25.32], [2.09, -9.05, 25.55], [-4.16, -11.89, 25.46], [2.04, -5.24, 26.1], [2.06, -13.93, 6.84], [-4.12, -7.22, 7.51], [2.05, -10.05, 7.51], [-0.01, -13.07, 7.54], [-0.0, -15.3, 8.25], [-4.11, -7.66, 9.77], [-0.0, -9.98, 10.37], [2.06, -12.88, 10.45], [-0.0, -15.8, 10.61], [2.06, -9.07, 11.23], [0.0, -10.47, 12.71], [0.0, -12.75, 13.38], [-4.11, -6.68, 13.46], [2.06, -9.6, 13.53], [2.06, -11.88, 14.21], [0.0, -13.29, 15.7], [0.0, -15.57, 16.38], [0.0, -9.5, 16.45], [2.06, -12.42, 16.52], [2.06, -14.7, 17.2], [0.0, -16.12, 18.69], [2.06, -9.41, 19.37], [0.0, -12.33, 19.44], [-4.11, -6.26, 19.51], [-4.11, -8.54, 20.19], [2.05, -9.94, 21.69], [2.06, -12.23, 22.34], [-0.01, -15.15, 22.43], [0.01, -9.08, 22.51], [-0.0, -11.35, 23.15], [2.06, -12.8, 24.63], [2.07, -15.06, 25.31], [-6.14, -8.99, 25.54], [0.02, -11.91, 25.47], [-0.02, -14.23, 26.12], [1.1, -5.31, 39.64], [0.07, -2.33, 37.95], [1.11, -5.3, 36.0], [0.08, -2.29, 34.12], [0.48, -5.45, 32.01], [-0.02, -2.42, 29.47], [1.75, -5.36, 28.46], [-3.01, -11.3, 39.64], [-4.04, -8.32, 37.95], [-3.0, -11.29, 36.0], [-4.03, -8.28, 34.12], [-3.47, -11.43, 32.14], [-4.15, -8.64, 28.59], [-2.45, -11.2, 28.75], [-0.96, -17.29, 39.64], [-1.99, -14.31, 37.95], [-0.94, -17.28, 36.0], [-1.97, -14.27, 34.12], [-0.49, -17.26, 31.86], [-2.03, -14.51, 30.66], [4.23, -8.68, 28.26], [-0.96, -8.3, 39.64], [-1.99, -5.32, 37.95], [-0.94, -8.29, 36.0], [-1.97, -5.28, 34.12], [-1.45, -8.49, 31.76], [-1.96, -5.5, 28.51], [0.08, -8.6, 28.25], [1.1, -14.29, 39.64], [0.07, -11.32, 37.95], [1.11, -14.28, 36.0], [0.08, -11.28, 34.12], [1.64, -14.35, 31.95], [-0.04, -11.35, 30.71], [0.21, -14.41, 28.46], [3.16, -11.3, 39.64], [2.13, -8.32, 37.95], [3.17, -11.29, 36.0], [2.14, -8.28, 34.12], [3.57, -11.24, 32.22], [2.11, -8.42, 30.79], [2.45, -11.54, 28.94]], "largest_force_eV_per_A": 0.079}, "notes_on_the_results": {"warnings": ["The joined cell has rearranged, moving an atom of La in La by 1.8 Å, and another search could end elsewhere.", "In the joined cell, through much of the slab of La, some distances between neighbours have changed by about 0.4 Å beyond any strain, so it may no longer have the structure that is named."]}, "run_times": ["structure search with the learned potential PET-MAD and D3 (147 atoms): 166 s on 16 vCPUs (Intel Xeon).", "r²SCAN+rVV10 potentials and edges of a bulk crystal in our DFT code (5 atoms): 6 s on 16 vCPUs (AMD EPYC).", "HSE06 band edges of a bulk crystal in our DFT code (5 atoms): 17 s on 16 vCPUs (Intel Xeon).", "r²SCAN+rVV10 relaxation of a slab in our DFT code, 2 runs (105 to 147 atoms): 118 to 2,079 s each on 16 vCPUs (AMD EPYC, Intel Xeon).", "r²SCAN+rVV10 single point of a slab in our DFT code (147 atoms): 384 s on 60 vCPUs (Intel Xeon).", "r²SCAN+rVV10 single point of a slab in our DFT code (105 atoms): 150 s on 16 vCPUs (Intel Xeon).", "r²SCAN+rVV10 relaxation of a slab in our DFT code (42 atoms): 839 s on 16 vCPUs (AMD EPYC).", "r²SCAN+rVV10 single point of a slab in our DFT code (42 atoms): 253 s on 16 vCPUs (AMD EPYC)."]}